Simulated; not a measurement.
{"formula": "Ba3YMnS6", "space_group": "R-3c", "property": "magnetic ground state among collinear orders", "method": {"name": "r²SCAN+rVV10", "program": "dft", "known_error": "On metals of V to Ni other than oxides and halides in our tests, it told rightly whether a magnet has a net moment or is an antiferromagnet in 82 of 96, made strong magnets' net moments 14% too large on average, and gave moments to 13 of 22 that have no magnetic order. Its competing phases and elements may have used one too. Put on one zero, their energies agreed within 0.13 meV per atom in nine of ten, but about one magnetic run in fifty ended in another state."}, "notes": ["The moments are spins alone, and a site's is that within a sphere whose radius is about 0.4 of its atom's shortest bond.", "The polarisation is averaged over about 0.1 eV.", "Without a U, r²SCAN+rVV10 can turn an insulating sulfide or selenide with moments into a metal, as r²SCAN did GaV₄S₈ in our tests, though most such metals had no gap in HSE06 either.", "r²SCAN+rVV10 can give a metal moments that are too large, or that the real one lacks, and can choose the wrong order."], "caution": "Some of these results are doubtful; see the notes after them.", "values": {"magnetic_order": "ferromagnetic", "kind_of_order_is_decided_in_this_method": true, "net_moment_μB_per_formula_unit": 4.0, "magnetisation_T": 0.17, "site_moments_μB": {"Mn": 3.84}, "spin_polarisation_at_fermi_level_percent": 100, "whole_band_gap_of_the_insulating_spin_eV": 2.28, "list_of_orders": [{"order": "parallel spins", "energy_meV_per_magnetic_atom": 0}, {"order": "spins opposed in all of the Mn–Mn pairs at 6.77 Å and all at 7.27 Å", "energy_meV_per_magnetic_atom": 2.7}, {"order": "spins opposed in none of the Mn–Mn pairs at 6.77 Å and 1/3 at 7.27 Å", "energy_meV_per_magnetic_atom": 18.2}, {"order": "spins opposed in half of the Mn–Mn pairs at 6.77 Å and half at 7.27 Å", "energy_meV_per_magnetic_atom": 26}]}, "structure": {"cell": {"a": 11.977, "c": 13.544}, "sites": [["Ba", "18e", 0.379, 0, 0.25], ["Y", "6a", 0, 0, 0.25], ["Mn", "6b", 0, 0, 0], ["S", "36f", 0.0275, 0.1787, 0.3873]], "relaxed_in": "r²SCAN+rVV10", "starting_structure": "a guess, made by putting other elements into another crystal's structure, and relaxing or resizing it with learned potentials"}, "ground_state": {"method": "r²SCAN+rVV10", "program": "dft", "energy_above_hull_meV_per_atom": 0}, "notes_on_the_results": {"notes": ["By their coarse meshes of k-points, the list's energies can be several meV off.", "This is the lowest state found from eight collinear starts. The list's distances and energies, per Mn, are from rougher runs with fewer k-points, on the structure relaxed from parallel spins. With the full k-points, and relaxed only where that promised a gain, the best other state lies 4.9 meV per Mn higher. The list leaves out further states, from +49 up.", "The Mn ions lie on a symmetry axis and, by a rough count from the net moment, may have their d level partly filled. Uniform strains that split it led to no clearly lower state, but no run started from a Jahn–Teller distortion that alternates from ion to ion. So r²SCAN+rVV10 could have missed a gap that needs such a distortion, or an order of the orbitals or charges.", "The ground state's Fermi level lies about 0.3 eV above a gap of about 0.7 eV, with 2 electrons between them for every 22 atoms, and about 0.3 eV below a gap of about 0.9 eV, with 2 holes between them for every 22 atoms. It is a half-metal, with its gap in the minority spin."]}}